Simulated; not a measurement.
{"series": "Thermal ALD on RuAl(100) from Ru(acac)3", "what_changes": "the co-reactant", "about": "These values are gathered from the members' own records, and the series may have further members that aren't given here. A pair of members is compared in the methods that have both. The methods disagree on it if two put it in opposite orders, each by more than any stated margin, and it's otherwise too close to tell if one is within that margin. Signs are counted likewise. A percentage is null where the mean size is within the margin. Agreement between methods doesn't show that they're right.", "quantities": [{"quantity": "the width of the film's window of self-limited growth up to 400 °C, in K (25 for each temperature in it)", "methods_and_checks": ["Our own mean-field simulations of thermal ALD on one face of the film, every 25 °C from 50 to 650 °C, with rate constants from plane-wave DFT: rev-vdW-DF2's structures and vibrations, and each functional's single points. Doses are 10 Pa of the precursor for 2 s and 100 Pa of each co-reactant for 10 s. optB88-vdW is close kin to rev-vdW-DF2, and RPBE has no dispersion, which can give a molecule a false barrier to landing. The model has only the film's own surface and buries free carbon only where a quantity says so, so it can miss the decomposition that ends a real window. It assumes that by-products never return, so that an uphill cycle can run, that a dose of Si or B limits itself, and that just one layer of a compound film can react in a cycle, and mixes freely. It also assumes that H and a co-reactant's own species don't crowd the precursor's, though in DFT's layers they do. Many windows rest on that, so a note gives rev-vdW-DF2's value with shared crowding where it differs. Each cycle has its own list of steps, whose choice can change a carbon-bearing precursor's growth hundreds of times, and decide whether there is any. A full layer can jam, since a step's products need their whole size in it, which can give a false lack of growth. Growth can be very sensitive to those sizes: making one residue 7% smaller cut one cycle's a hundredfold, and giving fragments that differ only in H their own sizes, in place of one, moved some onsets by over 200 K, in several functionals alike. Growth counts as the film's where it's near its composition, the precursor doesn't go on depositing with its residues, and no one foreign solid stays favoured, with over one atom a nm² of its foreign elements on the face, through all the doses (in unlimited growth, the precursor's) of the last cycle, or of most of the last ones where they swing. One usually is after some dose, so a real film may be impure. Growth doesn't count as self-limited where a longer dose of the precursor, or of a co-reactant with Al or Zn, was found to raise the deposit steeply, to several layers. All four functionals put every checked deposition from a halide, a carbonyl or RuO4 too far uphill, by about half of its enthalpy's mean size, so a lack of growth, or etching, may be false even where they agree. This model missed our pass mark against published processes (70% of each outcome right, and temperatures within 50 K, better than guessing their median and 75% in order). So did an earlier version, whose cases guided its changes. It ran at its own doses, on flat faces, and is fitted to no case, but wasn't built blind to any. Growth counted, self-limited or not, at any temperature that the paper tried, unless one foreign solid stayed favoured. The figures are rev-vdW-DF2's. Its new cases are too few for a pass. Of 6 processes that grew the metal, it grew it in 3, but all of those are just old cases with one more dose. In 6 that grew an oxide or a nitride, it grew no metal, but nothing else either. For 7 precursors, its temperatures of decomposition were a mean 219 K from the published ones (42% of the absolute temperature; +162 K with its sign), or 120 K (23%; +40 K) if their carbon can become graphite, against 85 K for guessing their median. Many of the published ones are only upper bounds, and one is disputed. On the old cases, which are no test of the changes, it grew the metal in 19 of the 24 that did (RPBE in 4, and rev-vdW-DF2 in 2 if every adsorbate crowds every other), and wrongly in 3 of the 11 that didn't. It was off by 78 K (16%; +58 K) in 18 lowest reported temperatures of growth, against 47 K for guessing, and by 267 K (50%; +255 K) in 8 of decomposition, or 126 K (24%; +37 K) with graphite, against 86 K. Temperatures outside 50 to 650 °C count as those ends, and without graphite 9 of the 15 precursors didn't decompose below 650 °C. Most of the processes that grew the metal burn the ligands of Ru, Rh or Ir, and none confirms the model's growth from a chloride, or of a silicide or an aluminide. The model also missed our pass mark on published processes for Co, Cu, Ni, Pt, W and four nitrides, with no silicide or aluminide among them. They were listed beforehand, but the model was then changed after runs on closely related cycles, and a few weren't calculated. In rev-vdW-DF2 it grew the metal in 13 of 15 that did (7 if every adsorbate crowds every other, and 4 in RPBE), though two of those were only a Cu precursor's own decomposition. The count stayed at 13 until more of nitrogen's steps were added, which made it 14, but that came after these results had been seen, so the gain is no test. It grew the metal in just 2 of 12 more that had been set aside as poorer tests. It grew a conducting nitride in 2 of 10 that did, and only from 450 °C. Of 28 that gave an oxide, another nitride or nothing, it wrongly grew the conductor in 11 (4 with that crowding), and nothing in 14. With O₂ or O₃ as the only co-reactant, all 12 processes of Co, Cu, Ni and W really gave oxides, but it gave the metal in 7. It was off by a mean 122 K (23% of the absolute temperature; +89 K with its sign) in 11 lowest reported temperatures of growth, most of all on the nitrides, against 79 K for guessing their median. In 11 temperatures of decomposition, many only bounds and none on Cu or Ni, it was off by 264 K (51%; +264 K), or 135 K (26%; +84 K) with graphite, against 66 K. Those figures count as 650 °C the 2 that didn't grow below that, and the 7 that didn't decompose (1 with graphite)."], "members": [{"member": "Al(C2H5)3", "note": "The precursor's carbon has no sink in the model's main runs, so any that stays shuts the face, and limits the growth by assumption. A lack of deposition by the precursor alone, or a window's upper end, is therefore no sign that it's stable. In the other limit, if its carbon can also become graphite with no barrier, which may be too easy, the precursor alone still stops up to 650 °C in rev-vdW-DF2. Other residues, or fragments that don't reach bare C, can still shut the face, so that is no sign of stability either. In rev-vdW-DF2 at 275 to 400 °C a dose converts or removes nearly all of the main solid in the one layer within reach, so with a deeper reach it might go on. Near or below the simulated amounts of O*, DFT's layers rebuild the face or react, so their saturation is unsure, and a real face may go on reacting.", "rev-vdW-DF2": 0.0, "r²SCAN+rVV10": 0.0, "optB88-vdW": 0.0, "RPBE": 0.0}, {"member": "Al(CH3)2Cl and then H2", "note": "The precursor's carbon has no sink in the model's main runs, so any that stays shuts the face, and limits the growth by assumption. A lack of deposition by the precursor alone, or a window's upper end, is therefore no sign that it's stable. In the other limit, if its carbon can also become graphite with no barrier, which may be too easy, the precursor alone still stops up to 650 °C in rev-vdW-DF2. Other residues, or fragments that don't reach bare C, can still shut the face, so that is no sign of stability either. Near or below the simulated amounts of O*, DFT's layers rebuild the face or react, so their saturation is unsure, and a real face may go on reacting.", "rev-vdW-DF2": 0.0, "r²SCAN+rVV10": 0.0, "optB88-vdW": 0.0, "RPBE": 0.0}, {"member": "Al(CH3)3", "note": "The precursor's carbon has no sink in the model's main runs, so any that stays shuts the face, and limits the growth by assumption. A lack of deposition by the precursor alone, or a window's upper end, is therefore no sign that it's stable. In the other limit, if its carbon can also become graphite with no barrier, which may be too easy, the precursor alone still stops up to 650 °C in rev-vdW-DF2. Other residues, or fragments that don't reach bare C, can still shut the face, so that is no sign of stability either. Near or below the simulated amounts of O*, DFT's layers rebuild the face or react, so their saturation is unsure, and a real face may go on reacting.", "rev-vdW-DF2": 0.0, "r²SCAN+rVV10": 0.0, "optB88-vdW": 0.0, "RPBE": 0.0}, {"member": "Al(CH3)3 and then H2", "note": "The precursor's carbon has no sink in the model's main runs, so any that stays shuts the face, and limits the growth by assumption. A lack of deposition by the precursor alone, or a window's upper end, is therefore no sign that it's stable. In the other limit, if its carbon can also become graphite with no barrier, which may be too easy, the precursor alone still stops up to 650 °C in rev-vdW-DF2. Other residues, or fragments that don't reach bare C, can still shut the face, so that is no sign of stability either. Near or below the simulated amounts of O*, DFT's layers rebuild the face or react, so their saturation is unsure, and a real face may go on reacting.", "rev-vdW-DF2": 0.0, "r²SCAN+rVV10": 0.0, "optB88-vdW": 0.0, "RPBE": 0.0}, {"member": "Al(CH3CH(CH2)CH3)3", "note": "The precursor's carbon has no sink in the model's main runs, so any that stays shuts the face, and limits the growth by assumption. A lack of deposition by the precursor alone, or a window's upper end, is therefore no sign that it's stable. In the other limit, if its carbon can also become graphite with no barrier, which may be too easy, the precursor alone still stops up to 650 °C in rev-vdW-DF2. Other residues, or fragments that don't reach bare C, can still shut the face, so that is no sign of stability either. At 325 to 375 °C in optB88-vdW the cycles don't settle, but swing, and their mean is given. Such swings need the model's uniform layer, and may not be real. In rev-vdW-DF2 at 250 and 325 to 400 °C a dose converts or removes nearly all of the main solid in the one layer within reach, so with a deeper reach it might go on. Near or below the simulated amounts of O*, DFT's layers rebuild the face or react, so their saturation is unsure, and a real face may go on reacting.", "rev-vdW-DF2": 0.0, "r²SCAN+rVV10": 0.0, "optB88-vdW": 0.0, "RPBE": 0.0}, {"member": "Al(N(CH3)2)3 and then H2", "note": "The precursor's carbon has no sink in the model's main runs, so any that stays shuts the face, and limits the growth by assumption. A lack of deposition by the precursor alone, or a window's upper end, is therefore no sign that it's stable. In the other limit, if its carbon can also become graphite with no barrier, which may be too easy, the precursor alone still stops up to 650 °C in rev-vdW-DF2. Other residues, or fragments that don't reach bare C, can still shut the face, so that is no sign of stability either. In rev-vdW-DF2 at 325 to 350 °C a dose converts or removes nearly all of the main solid in the one layer within reach, so with a deeper reach it might go on. Near or below the simulated amounts of O*, DFT's layers rebuild the face or react, so their saturation is unsure, and a real face may go on reacting.", "rev-vdW-DF2": 0.0, "r²SCAN+rVV10": 0.0, "optB88-vdW": 0.0, "RPBE": 0.0}, {"member": "AlCl3 and then H2", "note": "The precursor's carbon has no sink in the model's main runs, so any that stays shuts the face, and limits the growth by assumption. A lack of deposition by the precursor alone, or a window's upper end, is therefore no sign that it's stable. In the other limit, if its carbon can also become graphite with no barrier, which may be too easy, the precursor alone still stops up to 650 °C in rev-vdW-DF2. Other residues, or fragments that don't reach bare C, can still shut the face, so that is no sign of stability either. Near or below the simulated amounts of O*, DFT's layers rebuild the face or react, so their saturation is unsure, and a real face may go on reacting.", "rev-vdW-DF2": 0.0, "r²SCAN+rVV10": 0.0, "optB88-vdW": 0.0, "RPBE": 0.0}, {"member": "AlH(CH3)2", "note": "The precursor's carbon has no sink in the model's main runs, so any that stays shuts the face, and limits the growth by assumption. A lack of deposition by the precursor alone, or a window's upper end, is therefore no sign that it's stable. In the other limit, if its carbon can also become graphite with no barrier, which may be too easy, the precursor alone still stops up to 650 °C in rev-vdW-DF2. Other residues, or fragments that don't reach bare C, can still shut the face, so that is no sign of stability either. In rev-vdW-DF2 at 325 to 400 °C a dose converts or removes nearly all of the main solid in the one layer within reach, so with a deeper reach it might go on. Near or below the simulated amounts of O*, DFT's layers rebuild the face or react, so their saturation is unsure, and a real face may go on reacting.", "rev-vdW-DF2": 0.0, "r²SCAN+rVV10": 0.0, "optB88-vdW": 0.0, "RPBE": 0.0}, {"member": "AlH3(N(CH3)3)", "note": "The precursor's carbon has no sink in the model's main runs, so any that stays shuts the face, and limits the growth by assumption. A lack of deposition by the precursor alone, or a window's upper end, is therefore no sign that it's stable. In the other limit, if its carbon can also become graphite with no barrier, which may be too easy, the precursor alone still stops up to 650 °C in rev-vdW-DF2. Other residues, or fragments that don't reach bare C, can still shut the face, so that is no sign of stability either. No calculated solid limits how fast AlH3 can leave, so that volatility is assumed. At 125 to 150 and 225 °C in rev-vdW-DF2 the cycles don't settle, but swing, and their mean is given. Such swings need the model's uniform layer, and may not be real. In rev-vdW-DF2 at 250 to 400 °C a dose converts or removes nearly all of the main solid in the one layer within reach, so with a deeper reach it might go on. Near or below the simulated amounts of O*, DFT's layers rebuild the face or react, so their saturation is unsure, and a real face may go on reacting.", "rev-vdW-DF2": 0.0, "r²SCAN+rVV10": 0.0, "optB88-vdW": 0.0, "RPBE": 0.0}], "agreement": {"margin": 25.0, "all methods but RPBE": {"on_each_member's_sign": {"agree": 0, "disagree": 0, "too_close_to_tell": 9}, "on_each_pair's_order": {"agree": 0, "disagree": 0, "too_close_to_tell": 36}}, "all methods": {"on_each_member's_sign": {"agree": 0, "disagree": 0, "too_close_to_tell": 9}, "on_each_pair's_order": {"agree": 0, "disagree": 0, "too_close_to_tell": 36}}, "r²SCAN+rVV10 against rev-vdW-DF2": {"on_each_member's_sign": {"agree": 0, "disagree": 0, "too_close_to_tell": 9}, "on_each_pair's_order": {"agree": 0, "disagree": 0, "too_close_to_tell": 36}, "mean_difference": 0.0, "mean_absolute_difference_as_percent_of_the_mean_size": null, "mean_absolute_difference_in_changes_between_members_as_percent_of_their_mean_size": null}, "optB88-vdW against rev-vdW-DF2": {"on_each_member's_sign": {"agree": 0, "disagree": 0, "too_close_to_tell": 9}, "on_each_pair's_order": {"agree": 0, "disagree": 0, "too_close_to_tell": 36}, "mean_difference": 0.0, "mean_absolute_difference_as_percent_of_the_mean_size": null, "mean_absolute_difference_in_changes_between_members_as_percent_of_their_mean_size": null}, "RPBE against rev-vdW-DF2": {"on_each_member's_sign": {"agree": 0, "disagree": 0, "too_close_to_tell": 9}, "on_each_pair's_order": {"agree": 0, "disagree": 0, "too_close_to_tell": 36}, "mean_difference": 0.0, "mean_absolute_difference_as_percent_of_the_mean_size": null, "mean_absolute_difference_in_changes_between_members_as_percent_of_their_mean_size": null}}}]}